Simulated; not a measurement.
{"material": "P4₂/mnm IrO₂(101) on Cmc2₁ Mg₂PN₃(100)", "family": "metals on semiconductors and insulators", "design": {"substrate": "Mg2PN3", "film": "IrO2", "fit": 1}, "method": "One abrupt interface between two stoichiometric slabs in vacuum, at 0 K, with the film strained to the substrate. Indices are on the axes of each space group's standard setting. Each crystal was relaxed beforehand in r²SCAN+rVV10 in VASP. The learned potential PET-MAD ranked its faces and endings, and with D3 chose the arrangement, and but for magnetic metals and some other magnets set the film's thinning and inner displacements and each slab's far face, which DFT holds as they are. r²SCAN+rVV10 in our DFT code (PAW, 480 eV, dipole correction) relaxed up to 6 Å on each side of the interface, and the same atoms of each slab alone, for up to three pairs of endings. The values are those of the pair with the highest work of separation less the cost of its two cuts, which is the potential's less what the bare slabs gain in DFT. Band edges are those of the unstrained bulk crystals in HSE06, plus any spin–orbit shift from r²SCAN in VASP, lined up by the atoms' potentials in each slab's middle, and followed to the interface along any field there.", "check_against_measurements": {"summary": "The barriers were compared with published measurements on 249 pairs, whatever face was measured and with a pair's two barriers related by its measured gap, and were 0.45 eV off for electrons and 0.53 for holes (root mean square), with the largest misses on wide gaps. Their differences between two substrates under one metal beat predicting none, though for electrons only narrowly without the gaps of over 5 eV, but those between two metals on one substrate didn't: they were 0.44 eV off against 0.38, though 70% of those measured at 0.2 eV or more had the right sign. The works were compared with those of 62 pairs, mostly from liquid drops on ceramics or glass and then raised by 28% (the median by which the solid metals' calculated surface energies exceed their liquids' measured surface tensions), and were 0.76 J/m² too high on average, most of all on nitrides, SiC and diamond, and their differences were worse than predicting none (1.04 against 0.54 J/m²). The dipole is unchecked. Where two metals' barriers were calculated to differ by 0.65 eV or more, the measured difference was typically a third of that, so a ranking of metals is the calculation's, and may not hold in real contacts. The 25 electron barriers that were calculated at 0.6 eV or less, with 1.5 eV or more for holes, were 0.5 eV too low on average. About a fifth of the library was added after this comparison: most of its magnets, ordered alloys and semimetals, every crystal of over 24 atoms, and those with Pr, Nd or a noble gas. Eleven electron barriers with those metals, seven of them Cr's, were then 0.77 eV off, or 0.43 without Cr on BN, which was 2.2 eV too low. Three more were stopped unfinished.", "properties": {"electron barrier": {"bar": "missed, with an error in a change of substrate of 0.63 eV, against a bar of 0.40 and 1.31 for predicting no change", "least_change_taken_as_resolved": "0.65 eV"}, "hole barrier": {"bar": "missed, with an error in a change of substrate of 0.80 eV, against a bar of 0.40 and 1.71 for predicting no change", "least_change_taken_as_resolved": "0.8 eV"}}, "failed": {"a barrier's change between two metals on one substrate": "an error of 0.44 eV, against a bar of 0.40 and 0.38 for predicting no change", "work of separation": "an error in a change of 1.04 J/m², against a bar of 0.45 and 0.54 for predicting no change"}}, "known_limit": "Against measurements of liquid metals on crystals with a gap, this method's works of separation did worse than predicting no change. They are those of ideal, clean faces, and can be many times the measured ones, above all on diamond, SiC and nitrides.", "warnings": ["Nothing tests how far the two crystals would react in time, or whether this interface could be grown. Other faces, endings or oxygen contents can give very different values."], "substrate": {"formula": "Mg2PN3", "space_group": "Cmc2_1", "lattice_lengths_A": [9.699, 5.637, 4.687], "face": "(100)", "cells_in_the_ending": 1, "outer_planes_before_relaxing": "Mg₂N₂, P₂N₂ at 1.6 Å, Mg₂N₂ at 3.1 Å", "on_the_relaxed_bare_face": "each element's outermost atom lies at a depth of 0.0 Å for Mg, 0.1 Å for N and 1.5 Å for P", "hse06_gap_eV": 5.15, "r2scan_rvv10_gap_without_spin_orbit_coupling_eV": 4.32, "spin_orbit_coupling_included": false, "bare_ionisation_energy_eV": 4.45, "bare_electron_affinity_eV": -0.7}, "film": {"formula": "IrO2", "space_group": "P4_2/mnm", "lattice_lengths_A": [4.47, 4.47, 3.159], "face": "(101)", "cells_in_the_ending": 1, "outer_planes_before_relaxing": "O₂, Ir₂ at 0.8 Å, O₂ at 1.6 Å, O₂ at 2.6 Å", "on_the_relaxed_bare_face": "each element's outermost atom lies at a depth of 0.0 Å for O and 0.7 Å for Ir", "note": "The lattice lengths are the unstrained crystal's, and the bare levels the strained film's.", "bare_work_function_eV": 5.34}, "fit": "1 cell of IrO₂(101) on 1 of Mg₂PN₃(100), with [010] along [001], in 26.4 Å² and 78 atoms; the film is strained by +4.8% and +3.0% in the plane and −3.0% along its normal", "values": {"electron_barrier_eV": 3.71, "hole_barrier_eV": 1.44, "work_of_separation_J_per_m2": 2.94, "shortest_distance_across_A": 1.9, "interface_dipole_eV": 2.33}, "standard_errors": {}, "definitions": {"electron_barrier_eV": "The substrate's conduction edge less the Fermi level.", "hole_barrier_eV": "The Fermi level less the substrate's valence edge.", "work_of_separation_J_per_m2": "The energy to part the interface into two relaxed slabs, with the film still strained.", "shortest_distance_across_A": "The shortest distance between an atom of the substrate and one of the film.", "interface_dipole_eV": "How far joining raises the film's levels against the substrate's, from where a common vacuum level puts them."}, "search": ["the learned potential PET-MAD, with D3's dispersion, relaxed 32 placings, and has a work of separation of 3.11 J/m² for this one", "Mg₂PN₃ ends, before relaxing and in one cell of its face, in Mg₂N₂, P₂N₂ at 1.6 Å, Mg₂N₂ at 3.1 Å", "IrO₂ ends, before relaxing and in one cell of its face, in O₂, Ir₂ at 0.8 Å, O₂ at 1.6 Å, O₂ at 2.6 Å"], "other_endings": [], "bonding": "shortest distance across 1.90 Å (O–Mg, the film's atom first); contacts within 1.17 times their covalent radii and 0.7 Å of both atoms' shortest: O–Mg 11.4 per nm² at 1.90–2.34 Å, Ir–N 7.6 per nm² at 2.14–2.17 Å", "structure": {"cell_A": [[4.687, 0.0, 0.0], [0.0, 5.637, 0.0], [0.0, 0.0, 43.2]], "symbols": "Mg Mg N N P P N N N N Mg Mg Mg Mg N N P P N N N N Mg Mg Mg Mg N N P P N N N N Mg Mg Mg Mg N N P P N N N N Mg Mg O O Ir Ir O O O O Ir Ir O O O O Ir Ir O O O O Ir Ir O O O O Ir Ir O O", "substrate_atoms": 48, "positions_from_the_learned_potential_A": [[2.38, 1.9, 6.53], [0.04, 3.74, 6.54], [4.47, 1.73, 6.64], [2.13, 3.91, 6.64], [2.45, 4.71, 8.01], [0.1, 0.93, 8.01], [4.11, 5.02, 8.03], [1.77, 0.61, 8.03], [2.11, 3.92, 9.4], [4.46, 1.71, 9.39], [4.68, 3.76, 9.62], [2.33, 1.88, 9.62], [2.34, 4.7, 11.3], [4.68, 0.94, 11.3], [4.45, 4.53, 11.52], [2.11, 1.11, 11.52], [2.44, 1.91, 12.88], [0.1, 3.73, 12.88], [4.11, 2.2, 12.88], [1.76, 3.44, 12.88], [2.11, 1.11, 14.25], [4.45, 4.53, 14.25], [4.68, 0.94, 14.47], [2.34, 4.7, 14.47], [2.34, 1.88, 16.15], [4.68, 3.75, 16.15], [4.45, 1.71, 16.37], [2.11, 3.93, 16.37], [2.44, 4.72, 17.73], [0.1, 0.91, 17.73], [4.11, 5.02, 17.73], [1.76, 0.62, 17.73], [2.11, 3.93, 19.09], [4.45, 1.71, 19.09], [4.68, 3.76, 19.33], [2.33, 1.88, 19.33], [2.35, 4.71, 21.0], [4.68, 0.93, 21.01], [4.43, 4.53, 21.22], [2.1, 1.09, 21.2], [2.41, 1.92, 22.56], [0.12, 3.7, 22.56], [4.07, 2.19, 22.57], [1.77, 3.43, 22.5], [1.92, 1.09, 23.86], [4.6, 4.54, 23.91], [4.6, 0.96, 24.12], [2.25, 4.67, 24.25], [1.13, 3.35, 36.67], [0.65, 0.53, 36.66], [4.54, 2.1, 35.94], [1.93, 4.92, 35.94], [2.97, 1.0, 35.26], [3.5, 3.82, 35.26], [1.21, 5.22, 34.16], [0.58, 2.4, 34.16], [4.38, 4.1, 33.48], [2.09, 1.28, 33.48], [2.93, 2.96, 32.75], [3.54, 0.15, 32.75], [1.19, 1.52, 31.7], [0.6, 4.34, 31.7], [4.41, 0.38, 30.97], [2.06, 3.2, 30.97], [2.92, 4.9, 30.26], [3.56, 2.08, 30.27], [1.23, 3.4, 29.17], [0.55, 0.58, 29.17], [4.4, 2.3, 28.47], [2.07, 5.13, 28.47], [2.8, 1.28, 27.86], [3.61, 4.04, 27.83], [1.27, 5.3, 26.61], [0.52, 2.5, 26.62], [4.36, 4.2, 26.02], [2.1, 1.45, 26.0], [2.87, 3.14, 25.36], [3.6, 0.33, 25.61]], "relaxed_positions_A": [[2.38, 1.9, 6.53], [0.04, 3.74, 6.54], [4.47, 1.73, 6.64], [2.13, 3.91, 6.64], [2.45, 4.71, 8.01], [0.1, 0.93, 8.01], [4.11, 5.02, 8.03], [1.77, 0.61, 8.03], [2.11, 3.92, 9.4], [4.46, 1.71, 9.39], [4.68, 3.76, 9.62], [2.33, 1.88, 9.62], [2.34, 4.7, 11.3], [4.68, 0.94, 11.3], [4.45, 4.53, 11.52], [2.11, 1.11, 11.52], [2.44, 1.91, 12.88], [0.1, 3.73, 12.88], [4.11, 2.2, 12.88], [1.76, 3.44, 12.88], [2.11, 1.11, 14.25], [4.45, 4.53, 14.25], [4.68, 0.94, 14.47], [2.34, 4.7, 14.47], [2.34, 1.88, 16.15], [4.68, 3.75, 16.15], [4.45, 1.71, 16.37], [2.11, 3.93, 16.37], [2.44, 4.72, 17.73], [0.1, 0.91, 17.73], [4.11, 5.02, 17.73], [1.76, 0.62, 17.73], [2.11, 3.93, 19.09], [4.45, 1.71, 19.09], [4.68, 3.76, 19.32], [2.33, 1.88, 19.32], [2.34, 4.7, 20.99], [4.67, 0.93, 21.0], [4.44, 4.53, 21.23], [2.1, 1.09, 21.22], [2.41, 1.92, 22.57], [0.13, 3.7, 22.57], [4.08, 2.19, 22.58], [1.78, 3.44, 22.51], [1.92, 1.1, 23.88], [4.61, 4.54, 23.93], [4.62, 0.96, 24.11], [2.26, 4.66, 24.23], [1.15, 3.34, 36.66], [0.67, 0.52, 36.66], [4.56, 2.09, 35.94], [1.95, 4.91, 35.94], [2.99, 0.99, 35.26], [3.51, 3.81, 35.26], [1.23, 5.21, 34.16], [0.6, 2.39, 34.16], [4.4, 4.09, 33.48], [2.11, 1.27, 33.48], [2.95, 2.96, 32.75], [3.56, 0.14, 32.75], [1.21, 1.51, 31.7], [0.62, 4.33, 31.7], [4.43, 0.37, 30.97], [2.08, 3.19, 30.97], [2.94, 4.89, 30.28], [3.58, 2.07, 30.28], [1.24, 3.41, 29.18], [0.58, 0.59, 29.18], [4.42, 2.3, 28.49], [2.09, 5.13, 28.49], [2.83, 1.27, 27.89], [3.62, 4.03, 27.86], [1.27, 5.34, 26.66], [0.55, 2.53, 26.65], [4.38, 4.22, 26.03], [2.11, 1.46, 26.02], [2.89, 3.15, 25.38], [3.62, 0.34, 25.6]], "largest_force_eV_per_A": 0.046}, "run_times": ["structure search with the learned potential PET-MAD and D3 (78 atoms): 247 s on 16 vCPUs (AMD EPYC).", "r²SCAN+rVV10 potentials and edges of a bulk crystal in our DFT code (12 atoms): 14 s on 16 vCPUs (Intel Xeon).", "HSE06 band edges of a bulk crystal in our DFT code (12 atoms): 14 s on 16 vCPUs (AMD EPYC).", "r²SCAN+rVV10 relaxation of a slab in our DFT code, 3 runs (30 to 78 atoms): 43 to 180 s each on 16 vCPUs (AMD EPYC, Intel Xeon).", "r²SCAN+rVV10 single point of a slab in our DFT code, 3 runs (30 to 78 atoms): 20 to 77 s each on 16 vCPUs (AMD EPYC)."]}